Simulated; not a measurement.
{"series": "Single impacts of Ar at 15 eV on bare GaN(10-10), along the normal", "what_changes": "the aim", "about": "These values are gathered from the members' own records, and the series may have further members that aren't given here. A pair of members is compared in the methods that have both. The methods disagree on it if two put it in opposite orders, each by more than any stated margin, and it's otherwise too close to tell if one is within that margin. Signs are counted likewise. A percentage is null where the mean size is within the margin. Agreement between methods doesn't show that they're right.", "quantities": [{"quantity": "the share of its energy that the projectile takes away, in %", "methods_and_checks": ["Each value is from one trajectory of a neutral atom into a slab at rest, by Born–Oppenheimer dynamics in VASP in the functional that is named. It hasn't been checked against measurements. The periodic cells are small, which can change what leaves and the damage. Such cells were tested against much larger ones with Ar, on a learned potential. Where either cell lost an atom off its top, both lost as many in about 70%. The counts of broken bonds differed by 28% of their mean. Bonds are judged by distance."], "members": [{"member": "a point 0.1 Å from the highest Ga atom", "note": "In r²SCAN: The Ar is reflected, and keeps 3.07 eV (20.5% of its energy). Nothing else leaves within 544 fs. No bond is left broken or new.", "r²SCAN": 20.5}, {"member": "a point 0.1 Å from the highest atom, which is N", "note": "In r²SCAN: The Ar is reflected, and keeps 2.74 eV (18.2% of its energy). Nothing else leaves within 506 fs. No bond is left broken or new. Its own record lists a doubt.", "r²SCAN": 18.2}, {"member": "a point 0.1 Å from the middle of the widest gap between the top atoms", "note": "In r²SCAN: The Ar is reflected, and keeps 4.20 eV (28.0% of its energy). Nothing else leaves within 191 fs. No bond is left broken or new.", "r²SCAN": 28.0}, {"member": "point 1 of an evenly scattered sequence", "note": "In r²SCAN: The Ar is reflected, and keeps 4.19 eV (27.9% of its energy). Nothing else leaves within 218 fs. No bond is left broken or new.", "r²SCAN": 27.9}]}, {"quantity": "the projectile's greatest depth beneath the host's highest atom, in Å", "methods_and_checks": ["Each value is from one trajectory of a neutral atom into a slab at rest, by Born–Oppenheimer dynamics in VASP in the functional that is named. It hasn't been checked against measurements."], "members": [{"member": "a point 0.1 Å from the highest Ga atom", "r²SCAN": -1.15}, {"member": "a point 0.1 Å from the highest atom, which is N", "note": "Its own record lists a doubt.", "r²SCAN": -0.86}, {"member": "a point 0.1 Å from the middle of the widest gap between the top atoms", "r²SCAN": -0.11}, {"member": "point 1 of an evenly scattered sequence", "r²SCAN": -0.19}]}, {"quantity": "the greatest kinetic energy of any of the slab's atoms, in eV", "methods_and_checks": ["Each value is from one trajectory of a neutral atom into a slab at rest, by Born–Oppenheimer dynamics in VASP in the functional that is named. It hasn't been checked against measurements."], "members": [{"member": "a point 0.1 Å from the highest Ga atom", "r²SCAN": 9.4}, {"member": "a point 0.1 Å from the highest atom, which is N", "note": "Its own record lists a doubt.", "r²SCAN": 6.87}, {"member": "a point 0.1 Å from the middle of the widest gap between the top atoms", "r²SCAN": 1.87}, {"member": "point 1 of an evenly scattered sequence", "r²SCAN": 1.52}]}, {"quantity": "the potential energy at the step with the greatest force on the projectile, in eV", "methods_and_checks": ["Single points in VASP on structures from one r²SCAN trajectory for each member, counted from the slab at rest and the projectile far away. All the methods share those structures, and what an impact leaves is partly chance, so their agreement doesn't make a jump between members a trend. No such energy has been checked against a measurement."], "members": [{"member": "a point 0.1 Å from the highest Ga atom", "r²SCAN": 10.38, "r²SCAN+rVV10": 10.2, "PBEsol": 9.93, "RPBE": 11.04}, {"member": "a point 0.1 Å from the highest atom, which is N", "note": "Its own record lists a doubt.", "r²SCAN": 6.18, "r²SCAN+rVV10": 6.0, "PBEsol": 5.62, "RPBE": 6.49}, {"member": "a point 0.1 Å from the middle of the widest gap between the top atoms", "r²SCAN": 10.04, "r²SCAN+rVV10": 9.8, "PBEsol": 9.32, "RPBE": 10.91}, {"member": "point 1 of an evenly scattered sequence", "r²SCAN": 10.07, "r²SCAN+rVV10": 9.84, "PBEsol": 9.4, "RPBE": 10.92}], "agreement": {"margin": 0.2, "all methods": {"on_each_member's_sign": {"agree": 4, "disagree": 0}, "on_each_pair's_order": {"agree": 3, "disagree": 0, "too_close_to_tell": 3}}, "r²SCAN+rVV10 against r²SCAN": {"on_each_member's_sign": {"agree": 4, "disagree": 0}, "on_each_pair's_order": {"agree": 5, "disagree": 0, "too_close_to_tell": 1}, "mean_difference": -0.208, "mean_absolute_difference_as_percent_of_the_mean_size": 2.3, "mean_absolute_difference_in_changes_between_members_as_percent_of_their_mean_size": 1.8}, "PBEsol against r²SCAN": {"on_each_member's_sign": {"agree": 4, "disagree": 0}, "on_each_pair's_order": {"agree": 5, "disagree": 0, "too_close_to_tell": 1}, "mean_difference": -0.6, "mean_absolute_difference_as_percent_of_the_mean_size": 6.5, "mean_absolute_difference_in_changes_between_members_as_percent_of_their_mean_size": 7.3}, "RPBE against r²SCAN": {"on_each_member's_sign": {"agree": 4, "disagree": 0}, "on_each_pair's_order": {"agree": 3, "disagree": 0, "too_close_to_tell": 3}, "mean_difference": 0.672, "mean_absolute_difference_as_percent_of_the_mean_size": 7.3, "mean_absolute_difference_in_changes_between_members_as_percent_of_their_mean_size": 14.8}}}]}